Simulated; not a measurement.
{"material": "F-43m SiGe(110) on Fm-3m CeO₂(110)", "family": "junctions of semiconductors and insulators", "design": {"substrate": "CeO2", "film": "SiGe", "fit": 1}, "method": "One abrupt interface between two stoichiometric slabs in vacuum, at 0 K, with the film strained to the substrate. Indices are on the axes of each space group's standard setting. Each crystal was relaxed beforehand in r²SCAN+rVV10 in VASP. The learned potential PET-MAD ranked its faces and endings, and with D3 chose the arrangement, and but for magnetic metals and some other magnets set the film's thinning and inner displacements and each slab's far face, which DFT holds as they are. r²SCAN+rVV10 in our DFT code (PAW, 480 eV, dipole correction) relaxed up to 6 Å on each side of the interface, and the same atoms of each slab alone, for up to three pairs of endings. The values are those of the pair with the highest work of separation less the cost of its two cuts, which is the potential's less what the bare slabs gain in DFT. Band edges are those of the unstrained bulk crystals in HSE06, plus any spin–orbit shift from r²SCAN in VASP, lined up by the atoms' potentials in each slab's middle, and followed to the interface along any field there.", "check_against_measurements": {"summary": "The valence offsets were compared with published measurements on 103 pairs, whatever face was measured, and the conduction offsets on 40, many of them derived from measured gaps. They were 0.91 and 0.93 eV off (root mean square). Half of the valence offsets were within 0.38 eV, but 19 missed by over 1 eV, and the worst by 3.9 eV. Sorted afterwards, those with a face that is said to be made neutral by a partly filled plane, or with a warning of a field, did no better than predicting no change, and those with a gap of over 6 eV were about 1.2 eV off. The work and the dipole are unchecked. About a fifth of the library was added after this comparison: most of its magnets, ordered alloys and semimetals, every crystal of over 24 atoms, and those with Pr, Nd or a noble gas.", "properties": {"valence offset": {"bar": "missed, with a mean error in a change of 0.92 eV, against a bar of 0.35 and 1.76 for predicting no change", "least_change_taken_as_resolved": "0.95 eV"}, "conduction offset": {"bar": "missed, with a mean error in a change of 0.70 eV, against a bar of 0.35 and 1.42 for predicting no change", "least_change_taken_as_resolved": "0.95 eV"}}}, "known_limit": "Our DFT code often warns that a k-mesh, which is shifted off Γ, lacks the crystal's symmetry. For 107 bulk crystals with that warning, the HSE06 gaps were within 0.1 eV of VASP's. Its effect on the slabs is untested.", "warnings": ["Nothing tests how far the two crystals would react in time, or whether this interface could be grown. Other faces, endings or oxygen contents can give very different values."], "caution": "Some of these results are doubtful; see the notes after them.", "substrate": {"formula": "CeO2", "space_group": "Fm-3m", "lattice_lengths_A": [5.422, 5.422, 5.422], "face": "(110)", "cells_in_the_ending": 1, "outer_planes_before_relaxing": "CeO₂, CeO₂ at 1.9 Å", "on_the_relaxed_bare_face": "each element's outermost atom lies at a depth of 0.0 Å for O and 0.1 Å for Ce", "hse06_gap_eV": 3.48, "r2scan_rvv10_gap_without_spin_orbit_coupling_eV": 2.23, "spin_orbit_coupling_included": true, "bare_ionisation_energy_eV": 6.04, "bare_electron_affinity_eV": 2.57}, "film": {"formula": "SiGe", "space_group": "F-43m", "lattice_lengths_A": [5.53, 5.53, 5.53], "face": "(110)", "cells_in_the_ending": 1, "outer_planes_before_relaxing": "SiGe, SiGe at 2.0 Å", "on_the_relaxed_bare_face": "each element's outermost atom lies at a depth of 0.0 Å for Ge and 0.8 Å for Si", "note": "The lattice lengths are the unstrained crystal's, and the bare levels the strained film's.", "hse06_gap_eV": 1.01, "r2scan_rvv10_gap_without_spin_orbit_coupling_eV": 0.72, "spin_orbit_coupling_included": true, "bare_ionisation_energy_eV": 5.09, "bare_electron_affinity_eV": 4.08}, "fit": "1 cell of SiGe(110) on 1 of CeO₂(110), with [1-10] along [1-10], in 20.8 Å² and 56 atoms; the film is strained by −2.0% and −2.0% in the plane and +1.3% along its normal", "values": {"valence_offset_eV": 2.7, "conduction_offset_eV": 0.23, "work_of_separation_J_per_m2": 2.21, "shortest_distance_across_A": 1.66, "interface_dipole_eV": 1.74, "alignment": "staggered (type II), with the lower conduction edge in CeO₂ and the higher valence edge in SiGe"}, "standard_errors": {"valence_offset_eV": 0.2, "conduction_offset_eV": 0.2, "interface_dipole_eV": 0.2}, "definitions": {"valence_offset_eV": "The film's valence edge less the substrate's.", "conduction_offset_eV": "The film's conduction edge less the substrate's.", "work_of_separation_J_per_m2": "The energy to part the interface into two relaxed slabs, with the film still strained.", "shortest_distance_across_A": "The shortest distance between an atom of the substrate and one of the film.", "interface_dipole_eV": "How far joining raises the film's levels against the substrate's, from where a common vacuum level puts them.", "standard_errors": "Rough allowances for tied endings, a field in a slab, charge in r²SCAN's bands or a semimetal's gap on the k-mesh. They aren't statistical, and leave out the method's own error."}, "search": ["the learned potential PET-MAD, with D3's dispersion, relaxed 32 placings, and has a work of separation of 2.41 J/m² for this one", "CeO₂ ends, before relaxing and in one cell of its face, in CeO₂, CeO₂ at 1.9 Å", "SiGe ends, before relaxing and in one cell of its face, in SiGe, SiGe at 2.0 Å", "the far face of SiGe, away from the interface, is capped with hydrogen, which the count of atoms includes"], "other_endings": [], "bonding": "shortest distance across 1.66 Å (Si–O, the film's atom first); contacts within 1.17 times their covalent radii and 0.7 Å of both atoms' shortest: Si–O 4.8 per nm² at 1.66 Å, Ge–Ce 4.8 per nm² at 3.07 Å", "structure": {"cell_A": [[3.834, 0.0, 0.0], [0.0, 5.422, 0.0], [0.0, 0.0, 56.0]], "symbols": "Ce O O Ce O O Ce O O Ce O O Ce O O Ce O O Ce O O Ce O O Ce O O Ce O O Ge Si Ge Si Ge Si Ge Si Ge Si Ge Si Ge Si Ge Si Ge Si Ge Si Ge Si Ge Si H H", "substrate_atoms": 30, "positions_from_the_learned_potential_A": [[1.92, 2.71, 6.82], [3.83, 3.99, 6.69], [0.0, 1.42, 6.69], [0.0, 5.42, 8.45], [1.92, 1.36, 8.56], [1.92, 4.06, 8.56], [1.92, 2.71, 10.52], [3.83, 4.06, 10.48], [0.0, 1.35, 10.48], [3.83, 0.0, 12.39], [1.92, 1.36, 12.39], [1.92, 4.07, 12.39], [1.92, 2.71, 14.31], [3.83, 4.07, 14.31], [0.0, 1.36, 14.31], [0.0, 0.0, 16.22], [1.92, 1.36, 16.22], [1.92, 4.07, 16.22], [1.92, 2.71, 18.14], [0.0, 4.07, 18.14], [3.83, 1.36, 18.14], [3.83, 0.01, 20.01], [1.92, 1.35, 20.06], [1.92, 4.06, 20.13], [1.92, 2.67, 21.95], [3.83, 4.12, 22.28], [0.0, 1.4, 21.91], [0.0, 0.18, 23.9], [1.92, 1.34, 23.71], [1.92, 4.36, 24.87], [1.92, 4.89, 48.09], [0.0, 0.83, 48.1], [0.0, 2.16, 46.13], [1.92, 3.54, 46.13], [1.92, 4.87, 44.15], [3.83, 0.83, 44.15], [3.83, 2.16, 42.17], [1.91, 3.54, 42.17], [1.91, 4.87, 40.19], [3.83, 0.83, 40.19], [3.83, 2.16, 38.21], [1.91, 3.54, 38.21], [1.91, 4.87, 36.23], [3.83, 0.83, 36.23], [3.83, 2.16, 34.25], [1.91, 3.54, 34.25], [1.91, 4.87, 32.27], [3.83, 0.83, 32.27], [3.83, 2.17, 30.3], [1.92, 3.56, 30.25], [1.92, 4.88, 28.26], [3.83, 0.86, 28.3], [0.0, 2.12, 26.34], [1.92, 3.47, 26.26], [1.92, 3.96, 49.31], [0.0, 1.74, 49.28]], "relaxed_positions_A": [[1.92, 2.71, 6.82], [3.83, 3.99, 6.69], [0.0, 1.42, 6.69], [0.0, 5.42, 8.45], [1.92, 1.36, 8.56], [1.92, 4.06, 8.56], [1.92, 2.71, 10.52], [3.83, 4.06, 10.48], [0.0, 1.35, 10.48], [3.83, 0.0, 12.39], [1.92, 1.36, 12.39], [1.92, 4.07, 12.39], [1.92, 2.71, 14.31], [3.83, 4.07, 14.31], [0.0, 1.36, 14.31], [0.0, 0.0, 16.22], [1.92, 1.36, 16.22], [1.92, 4.07, 16.22], [1.92, 2.71, 18.14], [0.0, 4.07, 18.14], [3.83, 1.36, 18.14], [3.83, 0.02, 20.04], [1.92, 1.36, 20.06], [1.92, 4.07, 20.13], [1.92, 2.69, 21.95], [3.83, 4.12, 22.25], [0.0, 1.41, 21.91], [0.0, 0.2, 23.89], [1.92, 1.38, 23.73], [1.92, 4.36, 24.79], [1.92, 4.85, 48.02], [0.0, 0.79, 48.04], [0.0, 2.12, 46.06], [1.92, 3.5, 46.07], [1.92, 4.83, 44.09], [3.83, 0.79, 44.09], [3.83, 2.12, 42.11], [1.92, 3.5, 42.11], [1.92, 4.83, 40.13], [3.83, 0.79, 40.13], [3.83, 2.12, 38.15], [1.92, 3.5, 38.15], [1.92, 4.83, 36.17], [3.83, 0.79, 36.17], [3.83, 2.12, 34.18], [1.92, 3.5, 34.18], [1.92, 4.83, 32.2], [3.83, 0.79, 32.2], [3.83, 2.13, 30.25], [1.92, 3.52, 30.19], [1.92, 4.84, 28.2], [3.83, 0.82, 28.25], [0.0, 2.12, 26.29], [1.92, 3.47, 26.19], [1.92, 3.92, 49.25], [0.0, 1.7, 49.22]], "largest_force_eV_per_A": 0.016}, "notes_on_the_results": {"warnings": ["Alone, the slab of SiGe has states deep in its gap, as a face that isn't fully reconstructed does. Its bare levels, the dipole and the work may therefore be far from a real surface's, and so may the line-up where the crystals hardly bond.", "In r²SCAN's narrower gaps the two crystals' bands overlap, so charge that passes between them may make the offsets too small."]}, "run_times": ["structure search with the learned potential PET-MAD and D3 (56 atoms): 138 s on 16 vCPUs (Intel Xeon).", "r²SCAN+rVV10 potentials and edges of a bulk crystal in our DFT code (3 atoms): 14 s on 16 vCPUs (AMD EPYC).", "HSE06 band edges of a bulk crystal in our DFT code (3 atoms): 74 s on 16 vCPUs (AMD EPYC).", "r²SCAN+rVV10 potentials and edges of a bulk crystal in our DFT code (2 atoms): 3 s on 16 vCPUs (AMD EPYC).", "HSE06 band edges of a bulk crystal in our DFT code (2 atoms): 4 s on 16 vCPUs (AMD EPYC).", "r²SCAN+rVV10 relaxation of a slab in our DFT code, 2 runs (30 to 56 atoms): 128 to 1,219 s each on 16 vCPUs (AMD EPYC).", "r²SCAN+rVV10 single point of a slab in our DFT code, 2 runs (30 to 56 atoms): 54 to 341 s each on 16 vCPUs (AMD EPYC).", "r²SCAN+rVV10 relaxation of a slab in our DFT code (26 atoms): 31 s on 16 vCPUs (AMD EPYC).", "r²SCAN+rVV10 single point of a slab in our DFT code (26 atoms): 12 s on 16 vCPUs (AMD EPYC)."]}